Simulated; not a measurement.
{"series": "Adsorption of the compounds MCl4 on Si(100)-(2×1), with one NH₂ and one H on each dimer, and every NH₂ on the same side of the row", "what_changes": "the central atom M", "about": "These values are gathered from the members' own records, and the series may have further members that aren't given here. A pair of members is compared in the methods that have both. The methods disagree on it if two put it in opposite orders, each by more than any stated margin, and it's otherwise too close to tell if one is within that margin. Signs are counted likewise. A percentage is null where the mean size is within the margin. Agreement between methods doesn't show that they're right.", "quantities": [{"quantity": "adsorption energy, in eV", "methods_and_checks": ["Plane-wave PAW DFT, with one adsorbate in a periodic slab's cell. A learned potential proposed the poses, r²SCAN+rVV10 relaxed the best, and the other functionals took its lowest structure, which they relaxed again on metals and left as it was elsewhere, so another form may be lower in them. Each value is for the lowest structure found in which the adsorbate stays whole, counted from the clean slab and the free adsorbate, and is negative for binding. A member that reacted in every start, or in effect in its lowest structure, is missing. Reactions weren't searched for and no barrier was calculated, so a member with no remark on a lower product may be only metastable too. Members can also differ in their cell, as each one's coverage shows, and unlike surfaces in their slab's thickness and in how fully they're ended."], "members": [{"member": "SiCl4", "note": "0.8 per nm²; Si bonded to the surface's N at 1.99 Å; its class is unchecked against measurements", "r²SCAN+rVV10": -0.41, "rev-vdW-DF2": -0.38, "RPBE-D3": -0.29, "HSE06-D3": -0.56, "ωB97M-V": -0.54}, {"member": "ZrCl4", "note": "0.8 per nm²; Zr bonded to the surface's N at 2.44 Å; its class is unchecked against measurements", "r²SCAN+rVV10": -1.79, "rev-vdW-DF2": -1.58, "RPBE-D3": -1.54, "HSE06-D3": -1.98, "ωB97M-V": -2.03}, {"member": "HfCl4", "note": "0.8 per nm²; Hf bonded to the surface's N at 2.41 Å; its class is unchecked against measurements", "r²SCAN+rVV10": -1.83, "rev-vdW-DF2": -1.6, "RPBE-D3": -1.55, "HSE06-D3": -2.0, "ωB97M-V": -2.06}], "agreement": {"margin": 0.05, "all methods": {"on_each_member's_sign": {"agree": 3, "disagree": 0}, "on_each_pair's_order": {"agree": 2, "disagree": 0, "too_close_to_tell": 1}}, "rev-vdW-DF2 against r²SCAN+rVV10": {"on_each_member's_sign": {"agree": 3, "disagree": 0}, "on_each_pair's_order": {"agree": 2, "disagree": 0, "too_close_to_tell": 1}, "mean_difference": 0.157, "mean_absolute_difference_as_percent_of_the_mean_size": 11.7, "mean_absolute_difference_in_changes_between_members_as_percent_of_their_mean_size": 14.1}, "RPBE-D3 against r²SCAN+rVV10": {"on_each_member's_sign": {"agree": 3, "disagree": 0}, "on_each_pair's_order": {"agree": 2, "disagree": 0, "too_close_to_tell": 1}, "mean_difference": 0.217, "mean_absolute_difference_as_percent_of_the_mean_size": 16.1, "mean_absolute_difference_in_changes_between_members_as_percent_of_their_mean_size": 11.3}, "HSE06-D3 against r²SCAN+rVV10": {"on_each_member's_sign": {"agree": 3, "disagree": 0}, "on_each_pair's_order": {"agree": 2, "disagree": 0, "too_close_to_tell": 1}, "mean_difference": -0.17, "mean_absolute_difference_as_percent_of_the_mean_size": 12.7, "mean_absolute_difference_in_changes_between_members_as_percent_of_their_mean_size": 2.8}, "ωB97M-V against r²SCAN+rVV10": {"on_each_member's_sign": {"agree": 3, "disagree": 0}, "on_each_pair's_order": {"agree": 2, "disagree": 0, "too_close_to_tell": 1}, "mean_difference": -0.2, "mean_absolute_difference_as_percent_of_the_mean_size": 14.9, "mean_absolute_difference_in_changes_between_members_as_percent_of_their_mean_size": 7.7}}}]}